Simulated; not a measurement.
{"material": "amorphous Si₃₆Al₃₁La₂₅Ta₈ oxynitride with 18% N", "family": "silicate, aluminate and oxynitride glasses", "design": {"Al": 31, "Mg": 0, "Sr": 0, "La": 25, "Y": 0, "Sc": 0, "Ta": 8, "Ti": 0, "nitrogen": 18}, "nominal_atomic_percent": {"Si": 13.77, "Al": 11.86, "La": 9.56, "Ta": 3.06, "O": 50.64, "N": 11.12}, "method": "One small cell of this glass, which a learned potential quenched from the melt. r²SCAN in the DFT code relaxed the atoms without spin, in a cell whose volume the potential had set, and HSE06 was run on the result. A gap lies between a cell's highest filled and lowest empty levels at Γ, so tail and defect states count. The formation energy is from the elements' crystals and O₂ and N₂ molecules, with no correction. The quench is many orders of magnitude faster than any real melt's, and the glass has no hydrogen or pores, so a deposited film may be denser or lighter. This composition may crystallise, unmix or lose nitrogen when it is really melted.", "check_against_measurements": "None of these values has been checked against measurements.", "atoms_in_the_cell": {"Al": 9, "La": 7, "N": 9, "O": 40, "Si": 11, "Ta": 3}, "shows_crystalline_order": false, "formation_energy_ev_per_atom": -2.822, "r2scan_gap_ev": 3.454, "hse06_gap_ev": 4.458, "relaxation": {"converged": true, "steps": 9, "energy_change_ev": -0.223, "largest_force_left_ev_per_angstrom": 0.051}, "structure_from_the_learned_potential": {"cubic_cell_side_angstrom": 10.249, "positions_angstrom": {"Al": [[3.771, 7.808, 6.432], [1.846, 0.969, 0.197], [1.483, 9.139, 8.006], [9.791, 1.784, 1.982], [5.388, 2.555, 5.536], [6.466, 10.053, 0.324], [3.042, 0.54, 5.821], [9.319, 7.535, 8.647], [3.116, 3.809, 6.189]], "La": [[4.569, 5.505, 3.38], [5.563, 9.776, 3.485], [0.259, 3.982, 9.713], [9.906, 9.968, 5.448], [6.754, 5.041, 7.307], [7.116, 6.389, 0.936], [3.117, 7.515, 0.323]], "N": [[8.162, 2.639, 1.971], [7.737, 4.188, 9.584], [9.223, 4.639, 3.811], [2.364, 7.508, 7.641], [7.141, 1.179, 9.502], [7.223, 2.954, 4.833], [7.96, 6.345, 5.61], [8.995, 7.188, 2.948], [0.567, 6.215, 5.69]], "O": [[4.866, 6.446, 1.227], [7.846, 9.001, 4.587], [9.828, 5.278, 1.182], [1.654, 0.071, 6.755], [9.087, 4.055, 6.482], [4.12, 9.399, 5.757], [9.708, 0.148, 2.661], [7.538, 7.258, 8.533], [3.16, 6.761, 5.031], [2.613, 2.495, 9.957], [9.785, 1.895, 4.932], [0.181, 1.612, 0.316], [2.588, 3.773, 4.498], [2.125, 4.703, 7.322], [0.928, 2.687, 2.622], [0.076, 6.079, 8.336], [5.319, 7.362, 7.255], [1.357, 8.5, 4.213], [1.295, 6.084, 3.099], [6.658, 4.629, 2.609], [5.624, 8.755, 9.596], [6.267, 7.242, 3.562], [2.452, 0.652, 1.857], [6.848, 9.679, 7.463], [2.091, 9.74, 9.534], [6.035, 2.038, 7.12], [5.101, 3.576, 10.219], [4.559, 1.718, 4.142], [3.591, 8.707, 2.703], [7.546, 9.014, 1.319], [2.656, 5.066, 0.043], [8.464, 1.475, 7.021], [2.182, 0.521, 4.178], [3.508, 2.122, 6.413], [1.202, 8.687, 1.752], [9.999, 8.822, 7.73], [9.506, 7.868, 0.097], [4.847, 4.295, 5.877], [5.635, 0.685, 1.545], [3.574, 3.491, 1.998]], "Si": [[1.595, 6.898, 4.503], [7.796, 3.664, 3.326], [1.36, 6.158, 7.267], [2.172, 9.496, 2.895], [7.738, 7.394, 4.278], [7.076, 1.034, 7.82], [8.62, 2.581, 5.773], [9.309, 5.348, 5.398], [9.954, 5.714, 2.71], [3.509, 3.708, 0.342], [6.296, 8.316, 8.163]], "Ta": [[9.442, 8.722, 1.777], [6.927, 2.837, 0.339], [2.634, 2.343, 3.254]]}}, "structure_relaxed_by_dft": {"cubic_cell_side_angstrom": 10.249, "positions_angstrom": {"Al": [[3.755, 7.825, 6.454], [1.877, 0.925, 0.223], [1.452, 9.133, 8.023], [9.816, 1.761, 1.989], [5.402, 2.567, 5.512], [6.436, 10.086, 0.333], [2.994, 0.53, 5.882], [9.325, 7.514, 8.671], [3.12, 3.805, 6.196]], "La": [[4.562, 5.456, 3.39], [5.562, 9.825, 3.499], [0.36, 3.934, 9.733], [9.857, 9.942, 5.48], [6.763, 5.042, 7.286], [7.029, 6.497, 0.996], [3.002, 7.525, 0.413]], "N": [[8.204, 2.645, 1.921], [7.763, 4.18, 9.512], [9.24, 4.631, 3.776], [2.343, 7.51, 7.643], [7.081, 1.231, 9.513], [7.232, 2.963, 4.792], [7.961, 6.335, 5.569], [8.991, 7.18, 2.931], [0.57, 6.213, 5.685]], "O": [[4.812, 6.436, 1.255], [7.785, 8.989, 4.579], [9.916, 5.274, 1.159], [1.594, 0.081, 6.788], [9.09, 4.06, 6.446], [4.1, 9.42, 5.815], [9.654, 0.142, 2.701], [7.542, 7.263, 8.548], [3.174, 6.768, 5.044], [2.614, 2.469, 9.964], [9.801, 1.887, 4.926], [0.208, 1.55, 0.33], [2.639, 3.809, 4.478], [2.114, 4.699, 7.318], [0.965, 2.668, 2.63], [0.084, 6.063, 8.349], [5.321, 7.38, 7.271], [1.349, 8.521, 4.251], [1.319, 6.116, 3.107], [6.645, 4.571, 2.512], [5.655, 8.748, 9.608], [6.282, 7.199, 3.483], [2.486, 0.63, 1.878], [6.855, 9.699, 7.471], [2.104, 9.691, 9.55], [6.013, 2.047, 7.095], [5.097, 3.611, 10.169], [4.597, 1.794, 4.105], [3.558, 8.643, 2.727], [7.565, 9.055, 1.302], [2.637, 5.017, 0.044], [8.447, 1.499, 7.002], [2.239, 0.532, 4.186], [3.481, 2.121, 6.395], [1.186, 8.721, 1.781], [9.976, 8.798, 7.737], [9.562, 7.875, 0.108], [4.859, 4.303, 5.9], [5.54, 0.599, 1.561], [3.606, 3.466, 1.985]], "Si": [[1.609, 6.926, 4.519], [7.814, 3.646, 3.267], [1.35, 6.156, 7.269], [2.185, 9.512, 2.932], [7.715, 7.4, 4.258], [7.061, 1.069, 7.823], [8.63, 2.585, 5.735], [9.321, 5.344, 5.365], [9.994, 5.708, 2.684], [3.526, 3.676, 0.33], [6.309, 8.331, 8.169]], "Ta": [[9.438, 8.736, 1.784], [6.932, 2.917, 0.321], [2.673, 2.351, 3.265]]}}, "run_times": ["a learned potential's quench at 7 K/ps in LAMMPS, 4 melts to a run, 4 runs (398 to 402 atoms): 3,553 to 3,667 s each on 4 vCPUs (AMD EPYC).", "a learned potential's quench of 6 small cells in LAMMPS (79 atoms): 178 s on 4 vCPUs (AMD EPYC).", "r²SCAN relaxation, 6 runs (78 to 79 atoms): 45 to 236 s each on 16 vCPUs (Intel Xeon).", "r²SCAN single point, 6 runs (78 to 79 atoms): 8 to 18 s each on 16 vCPUs (Intel Xeon).", "HSE06 single point, 6 runs (78 to 79 atoms): 18 to 43 s each on 16 vCPUs (Intel Xeon)."]}